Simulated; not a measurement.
{"formula": "Gd5As2O10Br", "space_group": "C2/m", "property": "Bader charges", "method": {"name": "r²SCAN, with Bader's analysis of the density", "program": "our DFT code", "known_error": "In our tests on over 100 crystals, our DFT code's and VASP's mean charges of an element differed by 0.01 e in the median, and by about 0.3 e at most, in perchlorates, where our DFT code's match a calculation with all the electrons."}, "notes": ["A Bader charge is not an oxidation state: in a salt it's usually smaller, and in an alloy it also counts how the atoms share the space.", "Our own script averages the atoms' charges, and gives any maximum of the density on a bond between two like atoms of a non-metal or metalloid to those atoms.", "The remaining notes are on the crystal's structure and ground state.", "The gap in r²SCAN is typically 20 to 30% too narrow, by our tests.", "r²SCAN can choose the wrong magnetic order, or give one to a crystal that really has none."], "values": {"mean_charges_e": {"Gd": 2.17, "As": 1.72, "O": -1.35, "Br": -0.75}, "mean_basin_volumes_Å3": {"Gd": 14.9, "As": 14.1, "O": 13.9, "Br": 30.6}}, "structure": {"cell": {"a": 12.191, "b": 5.601, "c": 8.902, "beta": 116.11}, "sites": [["Gd", "2a", 0, 0, 0], ["Gd", "4i", 0.2554, 0, 0.877], ["Gd", "4i", 0.4995, 0, 0.7095], ["As", "4i", 0.217, 0, 0.3907], ["O", "4i", 0.3637, 0, 0.4002], ["O", "8j", 0.1197, 0.2533, 0.9135], ["O", "8j", 0.1424, 0.2362, 0.2427], ["Br", "2c", 0, 0, 0.5]], "relaxed_in": "r²SCAN", "starting_structure": "a guess, made by putting other elements into another crystal's structure, and relaxing or resizing it with learned potentials"}, "ground_state": {"method": "r²SCAN", "program": "our DFT code", "energy_above_hull_meV_per_atom": 0, "magnetic_order": "antiferromagnetic"}, "run_times": {"this_property": ["Our DFT code, r²SCAN single point with Bader charges (36 atoms, 98 k-points, spin-polarised): 2.2 min on 16 vCPUs (AMD EPYC)."]}}